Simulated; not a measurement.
{"formula": "LaMnNiC2", "space_group": "I-4m2", "property": "orbital make-up of the electronic states", "method": {"name": "r²SCAN, with Löwdin's projections of the states", "program": "our DFT code", "known_error": "In our tests on 61 crystals, our DFT code and VASP agreed within 0.05 eV on a centre and 1 point on a share nine times in ten, but another choice of orbitals often changes a share by 10 to 60% of itself, and typically moves a centre by 0.1 eV, or by 0.3 for an early metal's d and 0.7 for a metal's p."}, "notes": ["Our DFT code projects the states on free atoms' orbitals, made orthogonal by Löwdin's method, and our own script averages over energy, so counts and shares are approximate.", "A shell's centre is the mean energy of the middle 80% of its filled states, over all its element's atoms, and its marks are the means around their 10% and 90% points. Its count includes its share of the bonds, so a formally empty shell has one too.", "Energies are from the Fermi level, and states are counted down to −12 eV, or −17 for La 5d and C 2p. A shell may have gaps between its marks, so its centre is a mean and needn't be a level. Weight in a distant band can pull a mark far out, and the centre too.", "Densities of states are of both spins, and are converged to about 5%, except beside narrow peaks and in dips. Those at the Fermi level are averaged over about 0.1 eV, so beside a steep edge they take in its tail.", "The rest of the states lies in shells that aren't named, such as most elements' outer s, or in no orbital, as between the atoms. Most metals' empty p shells aren't projected on, so their neighbours' counts and shares take in part of that weight.", "The d shell of La is wide enough to take in part of the neighbours' states, so its weight in the filled states and at the Fermi level can be too high.", "The f shell of La is empty in the free atom, so its count is mixed in from other states, and its weight in the filled states and at the Fermi level depends much on the projection."], "caution": "The crystal's structure or ground state is in some doubt; see the notes after the results.", "values": {"filled_shells": {"La 5d": {"electrons_per_atom": 2.0, "centre_eV": null, "lower_mark_eV": null, "upper_mark_eV": -0.5}, "La 4f": {"electrons_per_atom": 0.3, "centre_eV": -1.95, "lower_mark_eV": -5.8, "upper_mark_eV": -0.3}, "Mn 3d": {"electrons_per_atom": 5.8, "centre_eV": -2.42, "lower_mark_eV": -5.8, "upper_mark_eV": -0.4}, "Ni 3d": {"electrons_per_atom": 8.6, "centre_eV": -3.2, "lower_mark_eV": -5.4, "upper_mark_eV": -1.2}, "C 2p": {"electrons_per_atom": 3.3, "centre_eV": -4.33, "lower_mark_eV": -6.1, "upper_mark_eV": -1.8}}, "states_at_the_fermi_level_per_eV_per_atom": 0.41, "mean_states_per_eV_per_atom_in_ranges_from_the_fermi_level": {"−1.5 to 0 eV": 0.67, "−0.3 to 0 eV": 0.43, "0 to 0.3 eV": 0.47, "0 to 1.5 eV": 0.59}, "shares_at_the_fermi_level_percent": {"Mn 3d": 40, "La 5d": 27, "C 2p": 13, "Ni 3d": 11, "La 4f": 5, "the rest": 5}, "states_at_the_fermi_level_per_eV_per_atom_of_its_element": {"La 5d": 0.55, "La 4f": 0.099, "Mn 3d": 0.81, "Ni 3d": 0.22, "C 2p": 0.13}}, "structure": {"cell": {"a": 3.407, "c": 10.69}, "sites": [["La", "2a", 0, 0, 0], ["Mn", "2c", 0, 0.5, 0.25], ["Ni", "2d", 0, 0.5, 0.75], ["C", "4e", 0, 0, 0.3392]], "relaxed_in": "r²SCAN", "starting_structure": "a guess, made by putting other elements into a known structure and scaling its cell"}, "ground_state": {"method": "r²SCAN", "program": "our DFT code", "energy_above_hull_meV_per_atom": 178, "magnetic_order": "none"}, "notes_on_the_results": {"notes": ["Part of La 5d lies far down, among the s bands, which pull its lower mark down to −9.8 eV, and can pull its centre too, which comes out at −3.40 eV, so neither is given as a value.", "Within 1.5 eV of the Fermi level the density of states, per eV and atom and averaged over about 0.1 eV, is highest (1.30) at −1.00 eV. It stays above half of that from −1.18 to −0.83 eV. Within 1.5 eV of the Fermi level it is lowest (0.39) at the lower end of that range.", "The remaining notes are on the crystal's structure and ground state.", "The crystal's relaxation moved far from the starting structure."]}, "run_times": {"this_property": ["Our DFT code, r²SCAN single point with density of states (5 atoms, 11×11×11 k-mesh, 20×20×20 k-mesh for the density of states): 56 s on 4 vCPUs (AMD EPYC)."]}}